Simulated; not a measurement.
{"property": "nucleation of a metal on a surface: a small cluster, flat against heaped", "metal": "Cu", "atoms": 2, "substrate": "Si(100)-(2×1), with one NH₂ and one H on each dimer, and every NH₂ on the same side of the row", "series": ["Cu clusters on Si(100)-(2×1), with one NH₂ and one H on each dimer, and every NH₂ on the same side of the row, by the number of atoms", "Clusters of 2 atoms on Si(100)-(2×1), with one NH₂ and one H on each dimer, and every NH₂ on the same side of the row, by the metal", "Clusters of 2 Cu atoms, by the substrate"], "slab": "The slab was cut from the bulk crystal, with 7 atomic layers and an H-capped back. The lowest 2 layers and their H are held. The top's arrangement is the lowest in DFT of several that annealing with the learned potential PET-MAD-S proposed. Its cell has 88 atoms.", "method": "Plane-wave PAW DFT, with a dipole correction, a 2×2 k-mesh shifted off Γ and 0.03 eV of Gaussian smearing, from which the energies are extrapolated to none. r²SCAN+rVV10 (cutoff 510 eV) chose the structures. PBEsol (510 eV) and rev-vdW-DF2 (510 eV) relaxed those again wherever they give a value, with no wider search. All are on r²SCAN+rVV10's lattice. HSE06+D3(BJ) (510 eV) gives single points on r²SCAN+rVV10's structures. In the DFT code each final energy had a search for lower electronic states with collinear spins, which doesn't try every magnetic order. There is no spin–orbit, zero-point or thermal term, and no vibrations were calculated. The free atom is in each method's lowest state, which needn't be the real atom's.", "search": "The learned potentials PET-MAD-S v1.6.0 and PET-OMat-S v1.0.0 (with D3) and a third one relaxed 406 random, grown and altered starts, some of them as deep as the lone adatom, and any that split or came within 4.3 Å of its periodic image was dropped. r²SCAN+rVV10 at 450 eV on a 1×1 k-mesh shifted off Γ began to relax 26 of their low structures, and went on with 14, of which 7 had the full settings. A potential also chose some of the relaxations' steps, but every structure here ends on DFT's own forces (at most 0.06 eV/Å, or 0.08 in the other relaxed methods).", "definitions": "A cluster is heaped if an atom sits on top of others, or stands over 1.2 Å above one and clearly further from the slab, so an upright one counts. Any other is called flat, and can be tilted, puckered or even three-dimensional. Either may be a saddle. One under which a bond of the slab has parted counts apart, as reacted. Reactions, alloying and defects weren't searched for. But for their difference, the energies are of the lower of flat and heaped, and a positive binding is a gain.", "known_errors": "This method missed our own marks against measurements. In r²SCAN+rVV10, dimers' binding on metals had a median error of 47% (0.09 eV; always guessing the measured median gives 34%), too strong in 6 of 14, with the right sign in 10 of 11 changes over 0.1 eV. Lone atoms' binding, nearly all on metals, had a median error of 26% (0.53 eV; always guessing the measured median gives 15%), too strong in 21 of 26, with the right sign in 48 of 62 changes over 0.1 eV. Whether the flat cluster of six is the lower gave the observed wetting in 50 of 59 pairs, and wrongly said 'wets' in 9 and 'does not wet' in 0, while guessing that metals alone are wetted gets 50. No nitride, silica or passivated face was among these. A search of twice the effort from another seed, on 25 random pairs of this sort, ended over 0.1 eV lower for 8 of 129 structures and as much higher for 1 (by at most 1.2 eV, or 11% of that one's binding against free atoms). It found 6 forms that the first hadn't, and missed 3. With a denser mesh (and a metal one layer thicker) or a wider sheet, the binding per atom of 12 clusters of four against free atoms moved by at most 0.09 eV (2%). Heaped less flat moved by at most 0.11 eV (10% of its mean size), but for one case whose new search missed the lowest heap, by 2.0 eV.", "doubts": ["Some of these results are doubtful; see the notes after them."], "note": "Its heaped form reaches 4.7 Å deeper than the flat one, into the surface or a hollow of it, and so isn't a mound on top.", "energies_eV": {"heaped less flat, for the whole cluster (positive if flat is lower)": {"r²SCAN+rVV10": 0.8, "PBEsol": 0.44, "HSE06+D3(BJ)": 0.82}, "binding per atom, against lone adatoms": {"r²SCAN+rVV10": 0.4, "PBEsol": 0.23, "rev-vdW-DF2": 0.52, "HSE06+D3(BJ)": 0.46}, "binding of the last atom, against a lone adatom": {"r²SCAN+rVV10": 0.79, "PBEsol": 0.47, "rev-vdW-DF2": 1.04, "HSE06+D3(BJ)": 0.93}, "energy per atom over the bulk metal": {"r²SCAN+rVV10": 1.45, "PBEsol": 1.24, "rev-vdW-DF2": 1.26}, "binding per atom, against free atoms": {"r²SCAN+rVV10": 2.69, "PBEsol": 2.84, "rev-vdW-DF2": 2.34, "HSE06+D3(BJ)": 2.25}}, "agreement_on_the_sign": {"heaped less flat, for the whole cluster (positive if flat is lower)": "all 3 methods agree", "binding per atom, against lone adatoms": "all 4 methods agree"}, "changes_of_form": ["In rev-vdW-DF2 the heaped cluster fell apart.", "Of the heaped structures that r²SCAN+rVV10 followed, 7 became flat and 1 fell apart. So the one that is given may be barely stable, or a saddle."], "reacted_over_the_lowest_intact_in_r²SCAN+rVV10_eV": -0.81, "structures_in_r²SCAN+rVV10": {"surface_cell_ang": [[10.87, 0.0], [0.0, 10.87]], "flat": {"shape": "a line", "raised_atoms": 0, "distances_between_neighbours_ang": [2.27], "each_atom's_nearest_in_the_slab_ang": ["H 1.74, Si 2.35, Si 2.37", "N 2.02"], "heights_over_the_clean_slab's_highest_atom_but_H_ang": [-0.81, -0.6], "largest_move_of_a_slab_atom_but_H_ang": 0.48, "bader_charge_e": 0.01, "atoms'_Hirshfeld_moments_muB": [0.0, 0.0], "moment_of_the_cell_muB": 0.0, "highest_filled_and_lowest_empty_level_on_the_mesh_from_the_vacuum_eV": [-3.99, -2.79], "binding_within_the_cluster_lifted_off_and_frozen_eV": 2.22, "binding_of_that_frozen_cluster_to_the_slab_eV": 3.15, "distance_to_its_periodic_image_ang": 8.6, "atoms_from_its_middle_ang": ["Cu -1.12 0.18 -0.11", "Cu 1.12 -0.18 0.11"], "nearest_slab_atoms_ang": ["H -2.77 0.04 0.42", "N 3.04 -0.05 0.70", "Si -3.26 0.44 -1.03", "Si -1.34 1.34 -2.16", "Si 1.39 -1.47 -2.02", "Si 3.37 -0.60 -0.99", "H 3.27 -0.72 1.43", "H 3.47 0.84 0.93", "H -0.34 -2.28 1.00", "H -0.13 2.87 0.46", "Si -0.50 3.19 -0.96", "N 0.02 -3.21 0.77"]}, "heaped": {"shape": "a line", "raised_atoms": 1, "distances_between_neighbours_ang": [3.27], "each_atom's_nearest_in_the_slab_ang": ["Si 2.36, Si 2.38, Si 2.38, Si 2.41, Si 2.42, Si 2.56", "Si 2.37, Si 2.42, Si 2.45, Si 2.46, Si 2.62, Si 2.64"], "heights_over_the_clean_slab's_highest_atom_but_H_ang": [-3.1, -5.51], "largest_move_of_a_slab_atom_but_H_ang": 0.4, "bader_charge_e": -0.01, "atoms'_Hirshfeld_moments_muB": [0.0, 0.0], "moment_of_the_cell_muB": 0.0, "highest_filled_and_lowest_empty_level_on_the_mesh_from_the_vacuum_eV": [-2.87, -2.69], "binding_within_the_cluster_lifted_off_and_frozen_eV": 0.72, "binding_of_that_frozen_cluster_to_the_slab_eV": 3.85, "distance_to_its_periodic_image_ang": 9.1, "atoms_from_its_middle_ang": ["Cu -1.06 -0.33 1.21", "Cu 1.06 0.33 -1.21"], "nearest_slab_atoms_ang": ["Si -0.24 1.67 0.26", "Si -1.52 -2.65 1.36", "Si -2.99 -1.17 0.10", "Si 1.30 0.13 1.45", "Si 2.51 1.58 -2.68", "Si 0.30 -1.71 2.66", "Si 2.56 -1.21 -0.05", "Si -0.24 -1.16 -2.68", "Si -1.56 0.21 -1.25", "Si 1.15 2.96 -1.23", "Si 1.15 0.19 -4.03", "Si 3.89 0.18 -1.38", "Si 1.16 -2.54 -1.38", "N -0.34 -1.33 4.23", "Si -4.34 0.28 1.39"]}, "reacted": {"shape": "a line", "distances_between_neighbours_ang": [2.3], "each_atom's_nearest_in_the_slab_ang": ["H 1.60, H 1.69, Si 2.31, Si 2.38, Si 2.50", "H 1.72, N 2.02"], "heights_over_the_clean_slab's_highest_atom_but_H_ang": [-0.68, -0.41], "slab_bonds_parted": {"H–Si": 1}, "largest_move_of_a_slab_atom_but_H_ang": 0.49, "bader_charge_e": 0.5, "atoms'_Hirshfeld_moments_muB": [0.0, 0.0], "moment_of_the_cell_muB": 0.0, "highest_filled_and_lowest_empty_level_on_the_mesh_from_the_vacuum_eV": [-4.13, -2.87], "distance_to_its_periodic_image_ang": 8.7, "atoms_from_its_middle_ang": ["Cu -1.12 -0.23 -0.13", "Cu 1.12 0.23 0.13"], "nearest_slab_atoms_ang": ["H 0.06 -1.06 0.56", "H -2.66 -0.78 0.28", "N 2.90 -0.69 0.37", "Si -3.12 -0.54 -1.24", "Si -1.22 0.37 -2.44", "Si -0.17 1.94 -0.94", "H 2.72 -1.35 1.12", "H 3.67 -0.09 0.67", "H 0.02 -2.97 0.73", "Si 3.36 -1.50 -1.18"]}}, "states_in_HSE06+D3(BJ)": {"flat": {"moment_of_the_cell_muB": 0.0, "highest_filled_and_lowest_empty_level_on_the_mesh_from_the_vacuum_eV": [-4.01, -2.63]}, "heaped": {"moment_of_the_cell_muB": 0.0, "highest_filled_and_lowest_empty_level_on_the_mesh_from_the_vacuum_eV": [-2.78, -2.52]}, "clean slab": {"band_edges_from_the_vacuum_on_a_2x2_mesh_through_Gamma_eV": [-4.75, -3.05]}, "D3's_part_of_heaped_less_flat_which_can_jump_with_coordination_eV": -0.45}, "lone_adatom": {"binding_against_the_free_atom_eV": {"r²SCAN+rVV10": 2.29, "PBEsol": 2.61, "rev-vdW-DF2": 1.82, "HSE06+D3(BJ)": 1.79}, "in_r²SCAN+rVV10": {"each_atom's_nearest_in_the_slab_ang": ["Si 2.39, Si 2.41, Si 2.42, Si 2.43, Si 2.44, Si 2.70"], "heights_over_the_clean_slab's_highest_atom_but_H_ang": [-2.91], "largest_move_of_a_slab_atom_but_H_ang": 0.17, "bader_charge_e": -0.07, "atoms'_Hirshfeld_moments_muB": [0.2], "moment_of_the_cell_muB": 1.0, "highest_filled_and_lowest_empty_level_on_the_mesh_from_the_vacuum_eV": [-3.21, -3.06]}}, "free_atom's_unpaired_electrons": {"r²SCAN+rVV10": 1.0, "PBEsol": 1.0, "rev-vdW-DF2": 1.0, "HSE06+D3(BJ)": 1.0}, "bulk_metal_cohesive_energy_eV": {"r²SCAN+rVV10": 4.14, "PBEsol": 4.08, "rev-vdW-DF2": 3.6}, "clean_slab_in_r²SCAN+rVV10": {"band_edges_from_the_vacuum_on_a_2x2_mesh_through_Gamma_eV": [-4.46, -3.2]}, "notes_on_the_results": {"doubts": ["The lone adatom lies 2.9 Å below the slab's highest atom but H, and so in the surface or a hollow of it.", "Under the flat cluster, a slab atom over 4.5 Å away moved by 1.0 Å, so its energy may include a change of the surface itself.", "An atom of the flat cluster lies 0.8 Å below the slab's highest atom but H, and so in the surface or a hollow of it.", "Under the heaped cluster, a slab atom over 4.5 Å away moved by 1.7 Å, so its energy may include a change of the surface itself.", "An atom of the heaped cluster lies 5.5 Å below the slab's highest atom but H, and so in the surface or a hollow of it.", "In r²SCAN+rVV10 the lone adatom has sunk into the surface, while 2 of the 2 atoms of the cluster that the energies use lie over 1.5 Å higher. So its bindings against lone adatoms include the cost of bringing those up, and don't say how atoms bind when they meet on top of the surface.", "With 2 Cu a reacted structure lies lower in r²SCAN+rVV10, so the intact ones that the energies use are only metastable.", "The program questioned the state or energy of the heaped cluster in HSE06+D3(BJ) (gap_may_close)."]}, "run_times": ["relaxations with a learned potential, and not DFT, 6 runs (89 to 90 atoms): 1 to 13 s each on one shared H100.", "search for a cluster's structures on the learned potential PET-MAD-S v1.6.0, 2 runs (89 to 90 atoms): 406 to 498 s each on 8 vCPUs (Intel Xeon).", "search for a cluster's structures on the learned potential PET-OMat-S v1.0.0, 2 runs (89 to 90 atoms): 363 to 741 s each on 8 vCPUs (AMD EPYC).", "r²SCAN+rVV10 points of a first look at a cluster, in the DFT code, 14 runs (89 to 90 atoms): 94 to 227 s each on 8 vCPUs (AMD EPYC 9755, Intel Xeon).", "r²SCAN+rVV10 points of a first look at a cluster (first steps chosen on PET-MAD-S v1.6.0, corrected to them), in the DFT code, 11 runs (89 to 90 atoms): 106 to 228 s each on 8 vCPUs (AMD EPYC, AMD EPYC 9755, Intel Xeon).", "r²SCAN+rVV10 points of a first look at a cluster (first steps chosen on PET-OMat-S v1.0.0, corrected to them), in the DFT code, 9 runs (89 to 90 atoms): 100 to 250 s each on 8 vCPUs (AMD EPYC 9755, Intel Xeon).", "r²SCAN+rVV10 points that relax a cluster, in the DFT code, 11 runs (89 to 90 atoms): 53 to 515 s each on 8 vCPUs (AMD EPYC, AMD EPYC 9755, Intel Xeon).", "r²SCAN+rVV10 points that relax a cluster (first steps chosen on PET-MAD-S v1.6.0, corrected to them), in the DFT code, 4 runs (89 to 90 atoms): 44 to 78 s each on 8 vCPUs (AMD EPYC 9755, Intel Xeon).", "r²SCAN+rVV10 points that relax a cluster, with the search for lower states, in the DFT code, 5 runs (89 to 90 atoms): 177 to 605 s each on 16 vCPUs (AMD EPYC, Intel Xeon, Intel Xeon 6975P-C).", "r²SCAN+rVV10 points that relax a cluster, with the search for lower states (first steps chosen on PET-MAD-S v1.6.0, corrected to them), in the DFT code, 3 runs (90 atoms): 180 to 556 s each on 16 vCPUs (AMD EPYC, Intel Xeon 6975P-C, Intel Xeon Platinum 8175M).", "r²SCAN+rVV10 points that relax a cluster (first steps chosen on PET-OMat-S v1.0.0, corrected to them), in the DFT code, 2 runs (90 atoms): 64 to 305 s each on 8 vCPUs (AMD EPYC, AMD EPYC 9755).", "search for a cluster's structures at the lone adatom's depth, on the learned potential PET-MAD-S v1.6.0 (90 atoms): 114 s on 16 vCPUs (AMD EPYC).", "search for a cluster's structures at the lone adatom's depth, on the learned potential PET-OMat-S v1.0.0 (90 atoms): 130 s on 16 vCPUs (Intel Xeon).", "r²SCAN+rVV10 points that relax a cluster, with the search for lower states (first steps chosen on PET-OMat-S v1.0.0, corrected to them), in the DFT code (90 atoms): 222 s on 16 vCPUs (AMD EPYC).", "PBEsol points that relax a cluster, with the search for lower states, in the DFT code, 2 runs (89 to 90 atoms): 115 to 331 s each on 16 vCPUs (Intel Xeon).", "rev-vdW-DF2 points that relax a cluster, with the search for lower states, in the DFT code, 2 runs (89 to 90 atoms): 117 to 183 s each on 16 vCPUs (AMD EPYC).", "HSE06+D3(BJ) single point of a cluster on its slab, with the search for lower states, in the DFT code, 2 runs (89 to 90 atoms): 1,741 to 1,789 s each on 32 vCPUs (AMD EPYC 9755, Intel Xeon).", "r²SCAN+rVV10 single points of a cluster lifted off its slab, with the search for lower states, in the DFT code, 2 runs (2 atoms): 70 to 80 s each on 8 vCPUs (AMD EPYC, AMD EPYC 9755).", "PBEsol points that relax a cluster, with the search for lower states (first steps chosen on PET-OMat-S v1.0.0, corrected to them), in the DFT code (90 atoms): 93 s on 16 vCPUs (Intel Xeon).", "rev-vdW-DF2 points that relax a cluster, with the search for lower states (first steps chosen on PET-OMat-S v1.0.0, corrected to them), in the DFT code (90 atoms): 634 s on 16 vCPUs (Intel Xeon).", "HSE06+D3(BJ) single point of a cluster on its slab, with the search for lower states, in the DFT code (90 atoms): 38 s on one H100.", "r²SCAN+rVV10 relaxation of a clean slab (88 atoms): 155 s on 16 vCPUs (Intel Xeon 6975P-C).", "test of whether clusters break a slab's bonds, on the learned potential PET-MAD-S v1.6.0 (92 atoms): 327 s on 4 vCPUs (AMD EPYC).", "test of whether clusters break a slab's bonds, on the learned potential PET-OMat-S v1.0.0 (92 atoms): 330 s on 4 vCPUs (AMD EPYC).", "drawing of a cluster's random starts, 14 runs (89 to 94 atoms): 2 to 4 s each on 4 vCPUs (AMD EPYC).", "PBEsol relaxation of a clean slab, 2 runs (88 atoms): 48 to 121 s each on 16 vCPUs (AMD EPYC 9755, Intel Xeon).", "rev-vdW-DF2 relaxation of a clean slab, 2 runs (88 atoms): 74 to 239 s each on 16 vCPUs (AMD EPYC, AMD EPYC 9755).", "r²SCAN+rVV10 single point of a clean slab, with the search for lower states, in the DFT code (88 atoms): 118 s on 16 vCPUs (Intel Xeon).", "r²SCAN+rVV10 states of a free atom in the DFT code (1 atoms): 30 s on 8 vCPUs (AMD EPYC).", "r²SCAN+rVV10 relaxation of a bulk metal in the DFT code (1 atoms): 10 s on 8 vCPUs (AMD EPYC).", "r²SCAN+rVV10 single point of a clean slab, for its band edges, in the DFT code (88 atoms): 7 s on 32 vCPUs (AMD EPYC).", "PBEsol single point of a clean slab, with the search for lower states, in the DFT code (88 atoms): 71 s on 16 vCPUs (Intel Xeon).", "PBEsol states of a free atom in the DFT code (1 atoms): 11 s on 8 vCPUs (AMD EPYC).", "PBEsol relaxation of a bulk metal in the DFT code (1 atoms): 8 s on 8 vCPUs (AMD EPYC).", "rev-vdW-DF2 single point of a clean slab, with the search for lower states, in the DFT code (88 atoms): 260 s on 16 vCPUs (Intel Xeon).", "rev-vdW-DF2 states of a free atom in the DFT code (1 atoms): 20 s on 8 vCPUs (AMD EPYC).", "rev-vdW-DF2 relaxation of a bulk metal in the DFT code (1 atoms): 8 s on 8 vCPUs (AMD EPYC).", "HSE06+D3(BJ) single point of a clean slab, with the search for lower states, in the DFT code (88 atoms): 772 s on 32 vCPUs (AMD EPYC 9755).", "HSE06+D3(BJ) states of a free atom in the DFT code (1 atoms): 29 s on 8 vCPUs (AMD EPYC).", "HSE06+D3(BJ) single point of a clean slab, for its band edges, in the DFT code (88 atoms): 43 s on 32 vCPUs (AMD EPYC 9755)."]}